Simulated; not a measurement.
{"property": "structure and energy of a dislocation's core", "host": "ZnO", "host_structure": "wurtzite", "dislocation": "threading screw (c-type) dislocation", "burgers_vector": "[0001], 5.21 Å long", "line": "[0001]", "form": "another bonding, which relaxed from the start 'single 6 ring' (rings as seen along the line)", "series": "The threading screw (c-type) dislocation by host and by form, and the dislocations of ZnO.", "cell": "A periodic cell of 672 atoms, 10.4 Å long along the line, has two straight dislocations of opposite sign. Each lies 19 Å from the nearest other, and the cell was strained to cancel its mean stress, except along the line.", "method": "Plane-wave PAW DFT, at 0 K, with no vibrations or spin–orbit coupling. Every run has a cutoff of 330 eV (the middle of its fade, and below the program's default for many elements) and Gaussian smearing of 0.01 eV. r²SCAN relaxed the structures, at its own lattice. The values in HSE06 and a dielectric-dependent r²SCAN hybrid (23.0% exact exchange, which is 1/ε∞ in r²SCAN) are single points on those. Each supercell's energy follows the DFT code's search for lower electronic states, magnetic ones included. Forces are under 0.005 eV/Å on a 1×1×1 k-mesh that is shifted by a quarter step. The final energies and bands are on Γ-centred meshes, of 1×1×4 in r²SCAN, and 1×1×2 in HSE06 and the dielectric-dependent r²SCAN hybrid.", "search": "Classical potentials, fitted to other crystals of this sort or to this one, relaxed 2378 starts from elasticity, some after heating. DFT relaxed 4 of their low or well-known forms. It also relaxed 2 from further searches in this crystal or its relatives, by DFT or with a potential's help. The learned potential PET-MAD then relaxed 320 random leaps from the lowest, and DFT relaxed 1 of its other forms. Only neutral, stoichiometric cells of this period were tried.", "definition": "Energies are for each Å of one dislocation, as the mean of the two. The excess is over the same atoms in the perfect crystal, and depends on this cell. The core's energy is that less the array's anisotropic elastic energy, such that a lone dipole of width d along x has 2 E_core + 2 K ln(d/b). So it depends on the choice of b as the core's radius. The excess volume is the cell's over the crystal's for the same atoms, at the crystal's length along the line. It includes the change that would cancel the relaxation's leftover stress, by linear elasticity. Forms are compared by the core's energy, with r²SCAN's elastic energies in every method.", "known_errors": "This kind of calculation missed its check against measurements. Only 4 of 11 HSE06 level depths were within a factor of 1.5 (median error 61%), and those of partials in CdTe, ZnSe and GaN, which charge each other in these cells, were 680–850% too deep. r²SCAN matched 9 of 11 imaged forms, no better than guessing, missing AlN's edge and GaN's mixed core. Two spacings in CdTe were 1% and 11% too wide. Energies and bond lengths are unchecked. For the lowest forms of 12 partials and Lomer dislocations, a cell with 1.8 times the atoms changed the core's energy by 0.005 eV/Å (2%) on average, and the array's HSE06 gap by 0.05 eV (5%). Split and metallic cores can change several times as much. In 19 random cases, twice as many leaps from another seed found a lower form twice, by up to 0.015 eV/Å (4%), and once missed the first search's, by 0.07 eV/Å (12%). In 58 tests of r²SCAN, PBEsol and RPBE on small cells, these settings gave forces within 0.5% of those at 600 eV with the default cores.", "doubts": ["Some of these results are doubtful; see the notes after them."], "excess_energy_eV_per_ang": {"r²SCAN": 1.831, "HSE06": 1.967, "dielectric-dependent r²SCAN hybrid": 2.014}, "agreement": "They span 0.183 eV/Å, or 9% of their mean size.", "in_r²SCAN": {"core_energy_eV_per_ang": 1.465, "elastic_energy_eV_per_ang": 0.366, "prefactor_K_eV_per_ang": 0.518, "excess_volume_ang3_per_ang": -0.9, "crystal": {"lattice_ang": {"a": 3.235, "c": 5.211}, "stiffness_GPa": {"C11": 211, "C12": 129, "C13": 113, "C33": 221, "C44": 38}}}, "forms": {"energy_over_r²SCAN's_lowest_form_eV_per_ang": {"a bonding from a further search": {"r²SCAN": 0.0, "HSE06": 0.0, "dielectric-dependent r²SCAN hybrid": 0.0}, "another bonding, which relaxed from the start 'double 6 ring, with bonds between like atoms' (rings as seen along the line)": {"r²SCAN": 0.058, "HSE06": 0.065, "dielectric-dependent r²SCAN hybrid": 0.071}, "another bonding, which relaxed from the start 'single 6 ring' (rings as seen along the line)": {"r²SCAN": 0.14, "HSE06": 0.126, "dielectric-dependent r²SCAN hybrid": 0.154}}, "agreement": "No method puts another form more than 0.005 eV/Å below r²SCAN's lowest.", "starts_that_gave_no_form_of_their_own": {"double 6 ring, with its middle columns unbonded": "It became like the form: another bonding, which relaxed from the start 'double 6 ring, with bonds between like atoms' (rings as seen along the line)."}}, "Kohn_Sham_levels": {"about": "In eV above the perfect crystal's valence edge, as the potential at the atoms farthest from the cores places it, and at the mesh's k-points. They include the shifts from the array's strain. Where has_gap is false, bands overlap or are partly filled. bands has up to four filled and four empty ones that reach into the gap (in a magnetic cell each is one spin's), each as its lowest and highest level, its filling, and at its end nearest mid-gap its shares within 2.3 bonds of each core (where an even spread gives 0.07).", "r²SCAN": {"crystal's_gap": 1.26, "highest_filled_level": 0.4, "lowest_empty_level": 1.19, "has_gap": true}, "HSE06": {"crystal's_gap": 2.54, "highest_filled_level": 0.47, "lowest_empty_level": 2.44, "has_gap": true, "bands": [[0.22, 0.24, 1.0, 0.08, 0.89], [0.22, 0.24, 1.0, 0.89, 0.08], [0.22, 0.47, 1.0, 0.39, 0.53], [0.22, 0.47, 1.0, 0.53, 0.39], [2.44, 3.49, 0.0, 0.1, 0.1]]}, "dielectric-dependent r²SCAN hybrid": {"crystal's_gap": 3.36, "highest_filled_level": 0.46, "lowest_empty_level": 3.26, "has_gap": true}}, "structure_in_r²SCAN": {"about": "z is along the line, and y normal to {1-100}. The atoms nearest to a core are given as element, x, y and z in Å from its middle, and Löwdin charge in e (less the cell's mean). Atoms count as bonded within 1.2 times the crystal's bond, and like ones that share no unlike neighbour within 1.22 times their covalent radii's sum and 1.4 bonds (1.5 if both lack a neighbour).", "cell_ang": [[17.77, -19.59, 2.6], [21.02, 19.59, -2.6], [0.0, 0.0, 10.42]], "one of the two cores": {"period_ang": 5.21, "in_10.42_ang_of_line": {"rings_of_3_4_5_or_7_atoms": {}, "atoms_without_their_four_usual_neighbours": {"O bonded to 3 Zn": 6, "Zn bonded to 3 O": 6}}, "shortest_and_longest_bonds_ang": {"Zn–O": [1.84, 2.08]}, "least_and_greatest_bond_angle_deg": [79, 132], "least_and_greatest_Voronoi_volume_percent_over_the_crystal's": [-3.8, 10.0], "atoms": ["Zn 0.01 1.79 8.96 1.33", "Zn 0.01 1.79 3.75 1.33", "Zn -1.54 -0.90 5.48 1.33", "Zn -1.54 -0.90 0.27 1.33", "Zn 1.55 -0.89 7.22 1.34", "Zn 1.55 -0.89 2.01 1.34", "O -1.69 0.71 9.49 -1.31", "O -1.69 0.71 4.28 -1.31", "O 0.23 -1.84 0.81 -1.31", "O 0.23 -1.84 6.02 -1.31", "O 1.48 1.11 7.75 -1.31", "O 1.48 1.11 2.54 -1.31", "O 1.84 -1.01 9.12 -1.33", "O 1.84 -1.01 3.91 -1.33", "O -1.80 -1.10 2.17 -1.34", "O -1.80 -1.10 7.38 -1.34", "O -0.05 2.11 5.65 -1.33", "O -0.05 2.11 0.44 -1.33", "Zn -2.13 0.69 7.63 1.31", "Zn -2.13 0.69 2.42 1.31", "Zn 0.46 -2.20 9.37 1.31", "Zn 0.46 -2.20 4.16 1.31", "Zn 1.67 1.50 5.89 1.31", "Zn 1.67 1.50 0.68 1.31", "Zn -3.16 1.88 4.84 1.36", "Zn -3.16 1.88 10.06 1.36", "Zn -0.04 -3.70 6.59 1.36", "Zn -0.04 -3.70 1.38 1.36", "Zn 3.23 1.81 8.32 1.36", "Zn 3.23 1.81 3.11 1.36", "O -3.17 -1.95 4.95 -1.35", "O -3.17 -1.95 10.16 -1.35", "O -0.08 3.72 3.23 -1.35", "O -0.08 3.72 8.44 -1.35", "O 3.27 -1.78 6.69 -1.35", "O 3.27 -1.78 1.48 -1.35"]}}, "notes_on_the_results": {"doubts": ["The double 6 ring is named for its start. It ended with no O–O bond, and its Zn–Zn pairs, at 2.89 Å, count as bonds only by their distance."]}, "run_times": ["r²SCAN relaxations of a clean dipole's atoms and cell, in the DFT code, 3 runs (672 atoms): 53 to 81 s each on one H100.", "r²SCAN single point of a clean dipole, with a search for lower electronic states, in the DFT code (672 atoms): 52 s on one H200.", "HSE06 single point of a clean dipole, with a search for lower electronic states, in the DFT code (672 atoms): 85 s on one H200.", "dielectric-dependent r²SCAN hybrid single point of a clean dipole, with a search for lower electronic states, in the DFT code (672 atoms): 113 s on one H100.", "a search for other forms of the cores, with the learned potential PET-MAD, 2 runs (672 atoms): 1,122 to 1,339 s each on 16 vCPUs (AMD EPYC).", "r²SCAN single point of the perfect supercell, with a search for lower electronic states, in the DFT code (672 atoms): 31 s on one H200.", "HSE06 single point of the perfect supercell, with a search for lower electronic states, in the DFT code (672 atoms): 59 s on one H200.", "dielectric-dependent r²SCAN hybrid single point of the perfect supercell, with a search for lower electronic states, in the DFT code (672 atoms): 77 s on one H200.", "r²SCAN relaxations of a clean dipole's atoms and cell, in the DFT code, 2 runs (672 atoms): 50 to 69 s each on one H200."]}